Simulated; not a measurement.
{"material": "Pnma GdScO₃(100) on Fm-3m CaF₂(110)", "family": "junctions of semiconductors and insulators", "design": {"substrate": "CaF2", "film": "GdScO3", "fit": 1}, "method": "One abrupt interface between two stoichiometric slabs in vacuum, at 0 K, with the film strained to the substrate. Indices are on the axes of each space group's standard setting. Each crystal was relaxed beforehand in r²SCAN+rVV10 in VASP. The learned potential PET-MAD ranked its faces and endings, and with D3 chose the arrangement, and but for magnetic metals and some other magnets set the film's thinning and inner displacements and each slab's far face, which DFT holds as they are. r²SCAN+rVV10 in our DFT code (PAW, 480 eV, dipole correction) relaxed up to 6 Å on each side of the interface, and the same atoms of each slab alone, for up to three pairs of endings. The values are those of the pair with the highest work of separation less the cost of its two cuts, which is the potential's less what the bare slabs gain in DFT. Band edges are those of the unstrained bulk crystals in HSE06, plus any spin–orbit shift from r²SCAN in VASP, lined up by the atoms' potentials in each slab's middle, and followed to the interface along any field there.", "check_against_measurements": {"summary": "The valence offsets were compared with published measurements on 103 pairs, whatever face was measured, and the conduction offsets on 40, many of them derived from measured gaps. They were 0.91 and 0.93 eV off (root mean square). Half of the valence offsets were within 0.38 eV, but 19 missed by over 1 eV, and the worst by 3.9 eV. Sorted afterwards, those with a face that is said to be made neutral by a partly filled plane, or with a warning of a field, did no better than predicting no change, and those with a gap of over 6 eV were about 1.2 eV off. The work and the dipole are unchecked. About a fifth of the library was added after this comparison: most of its magnets, ordered alloys and semimetals, every crystal of over 24 atoms, and those with Pr, Nd or a noble gas.", "properties": {"valence offset": {"bar": "missed, with a mean error in a change of 0.92 eV, against a bar of 0.35 and 1.76 for predicting no change", "least_change_taken_as_resolved": "0.95 eV"}, "conduction offset": {"bar": "missed, with a mean error in a change of 0.70 eV, against a bar of 0.35 and 1.42 for predicting no change", "least_change_taken_as_resolved": "0.95 eV"}}}, "known_limit": "Where our DFT code holds a lanthanide's 4f shell in the core, it uses pslibrary's PAW files with an added f projector. That projector was set by agreement with VASP, so a repeat in VASP isn't wholly independent. Our DFT code often warns that a k-mesh, which is shifted off Γ, lacks the crystal's symmetry. For 107 bulk crystals with that warning, the HSE06 gaps were within 0.1 eV of VASP's. Its effect on the slabs is untested.", "warnings": ["The 4f electrons of Gd are held in the core, as for a trivalent atom, by pslibrary's PAW files with an added f projector that was set by agreement with VASP.", "Nothing tests how far the two crystals would react in time, or whether this interface could be grown. Other faces, endings or oxygen contents can give very different values."], "caution": "Some of these results are doubtful; see the notes after them.", "substrate": {"formula": "CaF2", "space_group": "Fm-3m", "lattice_lengths_A": [5.427, 5.427, 5.427], "face": "(110)", "cells_in_the_ending": 1, "outer_planes_before_relaxing": "CaF₂, CaF₂ at 1.9 Å", "on_the_relaxed_bare_face": "each element's outermost atom lies at a depth of 0.0 Å for F and 0.2 Å for Ca", "hse06_gap_eV": 9.49, "r2scan_rvv10_gap_without_spin_orbit_coupling_eV": 7.94, "spin_orbit_coupling_included": false, "bare_ionisation_energy_eV": 8.77, "bare_electron_affinity_eV": -0.72}, "film": {"formula": "GdScO3", "space_group": "Pnma", "lattice_lengths_A": [5.74, 7.91, 5.451], "face": "(100)", "cells_in_the_ending": 1, "outer_planes_before_relaxing": "O₂, GdO at 0.8 Å, Sc₂O at 1.2 Å, Gd at 1.5 Å", "on_the_relaxed_bare_face": "each element's outermost atom lies at a depth of 0.0 Å for O, 0.6 Å for Gd and 0.9 Å for Sc", "note": "The lattice lengths are the unstrained crystal's, and the bare levels the strained film's.", "hse06_gap_eV": 6.28, "r2scan_rvv10_gap_without_spin_orbit_coupling_eV": 5.03, "spin_orbit_coupling_included": true, "bare_ionisation_energy_eV": 7.13, "bare_electron_affinity_eV": 0.84}, "fit": "1 cell of GdScO₃(100) on 2 of CaF₂(110), with [001] along [001], in 41.6 Å² and 130 atoms; the film is strained by −0.4% and −3.0% in the plane and +1.3% along its normal", "values": {"valence_offset_eV": 3.58, "conduction_offset_eV": 0.37, "work_of_separation_J_per_m2": 1.22, "shortest_distance_across_A": 2.17, "interface_dipole_eV": 1.93, "alignment": "staggered (type II), with the lower conduction edge in CaF₂ and the higher valence edge in GdScO₃"}, "standard_errors": {}, "definitions": {"valence_offset_eV": "The film's valence edge less the substrate's.", "conduction_offset_eV": "The film's conduction edge less the substrate's.", "work_of_separation_J_per_m2": "The energy to part the interface into two relaxed slabs, with the film still strained.", "shortest_distance_across_A": "The shortest distance between an atom of the substrate and one of the film.", "interface_dipole_eV": "How far joining raises the film's levels against the substrate's, from where a common vacuum level puts them."}, "search": ["the learned potential PET-MAD, with D3's dispersion, relaxed 32 placings, and has a work of separation of 1.42 J/m² for this one", "CaF₂ ends, before relaxing and in one cell of its face, in CaF₂, CaF₂ at 1.9 Å", "GdScO₃ ends, before relaxing and in one cell of its face, in O₂, GdO at 0.8 Å, Sc₂O at 1.2 Å, Gd at 1.5 Å", "the potential has no spin, and was given Y in place of Gd"], "other_endings": [], "bonding": "shortest distance across 2.17 Å (Sc–F, the film's atom first); contacts within 1.17 times their covalent radii and 0.7 Å of both atoms' shortest: Sc–F 2.4 per nm² at 2.17 Å, O–Ca 4.8 per nm² at 2.21–2.22 Å, Gd–F 4.8 per nm² at 2.55–2.59 Å", "structure": {"cell_A": [[0.0, 5.427, 0.0], [-7.675, 0.0, 0.0], [0.0, 0.0, 51.84]], "symbols": "Ca F F Ca F F Ca F F Ca F F Ca F F Ca F F Ca F F Ca F F Ca F F Ca F F Ca F F Ca F F Ca F F Ca F F Ca F F Ca F F Ca F F Ca F F Ca F F Ca F F O O Gd O Sc Sc O Gd O O O O Gd O Sc Sc O Gd O O O O Gd O Sc Sc O Gd O O O O Gd O Sc Sc O Gd O O O O Gd O Sc Sc O Gd O O O O Gd O Sc Sc O Gd O O O O Gd O Sc Sc O Gd O O", "substrate_atoms": 60, "positions_from_the_learned_potential_A": [[-1.92, 2.71, 6.84], [-3.83, 4.0, 6.67], [-3.83, 1.43, 6.66], [-3.84, 5.43, 8.52], [-1.92, 1.35, 8.62], [-1.92, 4.08, 8.62], [-1.92, 2.71, 10.54], [-3.84, 4.07, 10.5], [-3.84, 1.35, 10.5], [-3.84, 0.0, 12.43], [-1.92, 1.36, 12.43], [-1.92, 4.07, 12.43], [-1.92, 2.71, 14.35], [-3.84, 4.07, 14.35], [-3.84, 1.36, 14.35], [-3.84, 0.0, 16.27], [-1.92, 1.36, 16.27], [-1.92, 4.07, 16.27], [-1.92, 2.71, 18.19], [-3.84, 4.07, 18.19], [-3.84, 1.36, 18.19], [-3.83, 0.02, 20.09], [-1.92, 1.33, 20.1], [-1.92, 4.04, 20.09], [-1.91, 2.66, 21.95], [-3.57, 4.19, 22.2], [-3.85, 1.49, 21.98], [-4.06, 0.26, 23.88], [-1.95, 1.13, 24.15], [-0.95, 3.42, 25.35], [-5.75, 2.71, 6.84], [-7.67, 4.0, 6.67], [-7.67, 1.43, 6.66], [-7.67, 5.43, 8.52], [-5.75, 1.35, 8.62], [-5.75, 4.08, 8.62], [-5.76, 2.71, 10.54], [-7.67, 4.07, 10.5], [-7.67, 1.35, 10.5], [0.0, 0.0, 12.43], [-5.76, 1.36, 12.43], [-5.76, 4.07, 12.43], [-5.76, 2.71, 14.35], [0.0, 4.07, 14.35], [-7.67, 1.36, 14.35], [-7.67, 0.0, 16.27], [-5.76, 1.36, 16.27], [-5.76, 4.07, 16.27], [-5.76, 2.71, 18.19], [-7.67, 4.07, 18.19], [0.0, 1.36, 18.19], [-0.01, 0.01, 20.08], [-5.77, 1.39, 20.14], [-5.74, 4.12, 20.2], [-5.81, 2.8, 22.07], [-0.17, 4.11, 22.12], [-0.04, 1.39, 22.01], [-7.54, 0.1, 23.94], [-5.83, 1.55, 23.89], [-5.73, 4.27, 23.76], [-0.11, 2.23, 45.18], [-3.66, 2.23, 45.18], [-5.72, 1.58, 44.51], [-1.88, 4.81, 44.79], [-3.68, 4.03, 44.31], [-0.08, 4.03, 44.31], [-5.72, 3.7, 44.15], [-1.88, 1.42, 44.13], [-7.14, 0.37, 43.21], [-4.31, 0.37, 43.21], [-0.45, 3.19, 42.54], [-3.32, 3.19, 42.54], [-5.72, 4.34, 41.88], [-1.88, 0.75, 41.86], [-3.78, 1.46, 41.5], [-7.66, 1.46, 41.5], [-5.72, 2.18, 41.24], [-1.88, 4.1, 41.08], [-7.13, 5.25, 40.35], [-4.31, 5.24, 40.35], [-0.46, 2.53, 39.73], [-3.3, 2.5, 39.73], [-5.72, 1.4, 39.0], [-1.89, 4.92, 38.92], [-3.8, 4.21, 38.61], [-7.64, 4.21, 38.61], [-5.71, 3.5, 38.29], [-1.88, 1.59, 38.21], [-7.14, 0.46, 37.48], [-4.31, 0.48, 37.49], [-0.47, 3.2, 36.82], [-3.3, 3.17, 36.83], [-5.72, 4.3, 36.09], [-1.87, 0.78, 36.01], [-3.8, 1.49, 35.7], [-7.64, 1.49, 35.7], [-5.73, 2.2, 35.39], [-1.88, 4.11, 35.31], [-7.14, 5.22, 34.58], [-4.3, 5.24, 34.58], [-0.46, 2.53, 33.92], [-3.3, 2.5, 33.91], [-5.72, 1.4, 33.18], [-1.89, 4.92, 33.11], [-3.8, 4.21, 32.79], [-7.64, 4.21, 32.79], [-5.71, 3.5, 32.48], [-1.88, 1.59, 32.4], [-7.14, 0.46, 31.67], [-4.31, 0.48, 31.67], [-0.44, 3.16, 31.05], [-3.29, 3.18, 31.04], [-5.76, 4.29, 30.31], [-1.89, 0.81, 30.25], [-3.8, 1.53, 29.88], [-7.64, 1.49, 29.86], [-5.72, 2.21, 29.52], [-1.83, 4.12, 29.55], [-7.22, 5.16, 28.88], [-4.34, 5.23, 28.88], [-0.48, 2.54, 28.14], [-3.28, 2.56, 28.1], [-5.73, 1.52, 27.27], [-1.92, 4.91, 27.44], [-3.9, 4.34, 27.2], [-7.62, 4.25, 27.04], [-5.72, 3.58, 26.72], [-1.84, 1.49, 26.6], [-7.43, 0.63, 26.13], [-4.01, 0.63, 26.1]], "relaxed_positions_A": [[-1.92, 2.71, 6.84], [-3.83, 4.0, 6.67], [-3.83, 1.43, 6.66], [-3.84, 5.43, 8.52], [-1.92, 1.35, 8.62], [-1.92, 4.08, 8.62], [-1.92, 2.71, 10.54], [-3.84, 4.07, 10.5], [-3.84, 1.35, 10.5], [-3.84, 0.0, 12.43], [-1.92, 1.36, 12.43], [-1.92, 4.07, 12.43], [-1.92, 2.71, 14.35], [-3.84, 4.07, 14.35], [-3.84, 1.36, 14.35], [-3.84, 0.0, 16.27], [-1.92, 1.36, 16.27], [-1.92, 4.07, 16.27], [-1.92, 2.71, 18.19], [-3.84, 4.07, 18.19], [-3.84, 1.36, 18.19], [-3.82, 0.0, 20.11], [-1.92, 1.33, 20.09], [-1.92, 4.03, 20.07], [-1.9, 2.64, 21.98], [-3.54, 4.2, 22.17], [-3.87, 1.5, 21.93], [-4.06, 0.28, 23.87], [-1.95, 1.2, 24.01], [-0.9, 3.51, 25.23], [-5.75, 2.71, 6.84], [-7.67, 4.0, 6.67], [-7.67, 1.43, 6.66], [-7.67, 5.43, 8.52], [-5.75, 1.35, 8.62], [-5.75, 4.08, 8.62], [-5.76, 2.71, 10.54], [-7.67, 4.07, 10.5], [-7.67, 1.35, 10.5], [0.0, 0.0, 12.43], [-5.76, 1.36, 12.43], [-5.76, 4.07, 12.43], [-5.76, 2.71, 14.35], [0.0, 4.07, 14.35], [-7.67, 1.36, 14.35], [-7.67, 0.0, 16.27], [-5.76, 1.36, 16.27], [-5.76, 4.07, 16.27], [-5.76, 2.71, 18.19], [-7.67, 4.07, 18.19], [0.0, 1.36, 18.19], [-0.01, -0.0, 20.1], [-5.77, 1.36, 20.08], [-5.74, 4.1, 20.15], [-5.82, 2.79, 22.03], [-0.18, 4.1, 22.07], [-0.02, 1.38, 21.96], [-7.55, 0.09, 23.93], [-5.84, 1.54, 23.83], [-5.73, 4.3, 23.65], [-0.11, 2.29, 45.2], [-3.66, 2.29, 45.2], [-5.73, 1.64, 44.53], [-1.89, 4.87, 44.81], [-3.69, 4.1, 44.33], [-0.09, 4.1, 44.33], [-5.72, 3.76, 44.17], [-1.89, 1.48, 44.15], [-7.14, 0.43, 43.22], [-4.31, 0.43, 43.22], [-0.45, 3.26, 42.56], [-3.32, 3.25, 42.56], [-5.73, 4.4, 41.9], [-1.89, 0.81, 41.88], [-3.79, 1.52, 41.52], [-7.66, 1.52, 41.52], [-5.72, 2.24, 41.25], [-1.89, 4.17, 41.1], [-7.14, 5.31, 40.37], [-4.31, 5.3, 40.37], [-0.47, 2.59, 39.75], [-3.3, 2.56, 39.74], [-5.72, 1.46, 39.02], [-1.9, 4.98, 38.94], [-3.81, 4.27, 38.63], [-7.64, 4.27, 38.63], [-5.72, 3.56, 38.31], [-1.89, 1.65, 38.23], [-7.14, 0.52, 37.5], [-4.31, 0.55, 37.5], [-0.47, 3.26, 36.84], [-3.3, 3.23, 36.84], [-5.73, 4.36, 36.11], [-1.88, 0.84, 36.03], [-3.8, 1.55, 35.72], [-7.64, 1.55, 35.72], [-5.73, 2.26, 35.4], [-1.89, 4.17, 35.33], [-7.14, 5.28, 34.6], [-4.31, 5.3, 34.59], [-0.47, 2.59, 33.93], [-3.3, 2.56, 33.93], [-5.72, 1.46, 33.2], [-1.9, 4.98, 33.13], [-3.81, 4.27, 32.81], [-7.64, 4.27, 32.81], [-5.72, 3.56, 32.5], [-1.89, 1.65, 32.42], [-7.14, 0.52, 31.68], [-4.31, 0.55, 31.69], [-0.42, 3.23, 31.04], [-3.33, 3.25, 31.03], [-5.75, 4.35, 30.33], [-1.89, 0.89, 30.2], [-3.81, 1.59, 29.89], [-7.64, 1.55, 29.87], [-5.73, 2.25, 29.54], [-1.84, 4.18, 29.52], [-7.22, 5.24, 28.83], [-4.32, 5.31, 28.84], [-0.46, 2.59, 28.1], [-3.3, 2.62, 28.09], [-5.74, 1.55, 27.28], [-1.91, 4.92, 27.35], [-3.9, 4.39, 27.17], [-7.61, 4.3, 27.01], [-5.71, 3.64, 26.67], [-1.84, 1.56, 26.57], [-7.44, 0.67, 26.07], [-4.0, 0.68, 26.05]], "largest_force_eV_per_A": 0.043}, "notes_on_the_results": {"warnings": ["The joined cell has rearranged, moving an atom of F in CaF₂ by 1.7 Å, and another search could end elsewhere.", "The crystals have begun to react or mix, and the values include that. These atoms have lost at least half of their shortest bonds to their own crystal, and are bonded to the other: 1 F of CaF₂ (from Ca to Sc)."]}, "run_times": ["structure search with the learned potential PET-MAD and D3 (130 atoms): 261 s on 16 vCPUs (AMD EPYC).", "r²SCAN+rVV10 potentials and edges of a bulk crystal in our DFT code (3 atoms): 9 s on 16 vCPUs (Intel Xeon).", "HSE06 band edges of a bulk crystal in our DFT code (3 atoms): 5 s on 16 vCPUs (Intel Xeon).", "r²SCAN+rVV10 potentials and edges of a bulk crystal in our DFT code (20 atoms): 10 s on 16 vCPUs (AMD EPYC).", "HSE06 band edges of a bulk crystal in our DFT code (20 atoms): 62 s on 60 vCPUs (AMD EPYC).", "r²SCAN+rVV10 relaxation of a slab in our DFT code, 2 runs (70 to 130 atoms): 220 to 1,031 s each on 16 vCPUs (Intel Xeon).", "r²SCAN+rVV10 single point of a slab in our DFT code, 2 runs (70 to 130 atoms): 125 to 472 s each on 16 vCPUs (Intel Xeon).", "r²SCAN+rVV10 relaxation of a slab in our DFT code (60 atoms): 43 s on 16 vCPUs (AMD EPYC).", "r²SCAN+rVV10 single point of a slab in our DFT code (60 atoms): 35 s on 16 vCPUs (AMD EPYC)."]}